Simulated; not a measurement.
{"material": "P-3c1 Mg₄Ta₂O₉(0001) on R-3c Fe₂O₃(0001)", "family": "junctions of semiconductors and insulators", "design": {"substrate": "Fe2O3", "film": "Mg4Ta2O9", "fit": 1}, "method": "One abrupt interface between two stoichiometric slabs in vacuum, at 0 K, with the film strained to the substrate. Indices are on the axes of each space group's standard setting. Each crystal was relaxed beforehand in r²SCAN+rVV10 in VASP. The learned potential PET-MAD ranked its faces and endings, and with D3 chose the arrangement, and but for magnetic metals and some other magnets set the film's thinning and inner displacements and each slab's far face, which DFT holds as they are. r²SCAN+rVV10 in our DFT code (PAW, 480 eV, dipole correction) relaxed up to 6 Å on each side of the interface, and the same atoms of each slab alone, for up to three pairs of endings. The values are those of the pair with the highest work of separation less the cost of its two cuts, which is the potential's less what the bare slabs gain in DFT. Band edges are those of the unstrained bulk crystals in HSE06, plus any spin–orbit shift from r²SCAN in VASP, lined up by the atoms' potentials in each slab's middle, and followed to the interface along any field there.", "check_against_measurements": {"summary": "The valence offsets were compared with published measurements on 103 pairs, whatever face was measured, and the conduction offsets on 40, many of them derived from measured gaps. They were 0.91 and 0.93 eV off (root mean square). Half of the valence offsets were within 0.38 eV, but 19 missed by over 1 eV, and the worst by 3.9 eV. Sorted afterwards, those with a face that is said to be made neutral by a partly filled plane, or with a warning of a field, did no better than predicting no change, and those with a gap of over 6 eV were about 1.2 eV off. The work and the dipole are unchecked. About a fifth of the library was added after this comparison: most of its magnets, ordered alloys and semimetals, every crystal of over 24 atoms, and those with Pr, Nd or a noble gas.", "properties": {"valence offset": {"bar": "missed, with a mean error in a change of 0.92 eV, against a bar of 0.35 and 1.76 for predicting no change", "least_change_taken_as_resolved": "0.95 eV"}, "conduction offset": {"bar": "missed, with a mean error in a change of 0.70 eV, against a bar of 0.35 and 1.42 for predicting no change", "least_change_taken_as_resolved": "0.95 eV"}}}, "known_limit": "Our DFT code often warns that a k-mesh, which is shifted off Γ, lacks the crystal's symmetry. For 107 bulk crystals with that warning, the HSE06 gaps were within 0.1 eV of VASP's. Its effect on the slabs is untested.", "warnings": ["HSE06 can miss a magnet's gap by over 1 eV. It makes those of iron(III)'s and chromium(III)'s oxides too wide, and those of manganese(II)'s compounds too narrow.", "Only those faces of Mg₄Ta₂O₉ that have small cells were tried, so it may have one of lower energy.", "Nothing tests how far the two crystals would react in time, or whether this interface could be grown. Other faces, endings or oxygen contents can give very different values."], "substrate": {"formula": "Fe2O3", "space_group": "R-3c", "lattice_lengths_A": [4.993, 4.993, 13.698], "face": "(0001)", "cells_in_the_ending": 1, "outer_planes_before_relaxing": "Fe, O₃ at 0.8 Å, Fe at 1.7 Å, Fe at 2.3 Å", "on_the_relaxed_bare_face": "each element's outermost atom lies at a depth of 0.0 Å for Fe and 0.3 Å for O", "space_group_note": "The group is that without the spins. The cell was relaxed in a magnetic order of lower symmetry.", "hse06_gap_eV": 3.44, "r2scan_rvv10_gap_without_spin_orbit_coupling_eV": 1.54, "spin_orbit_coupling_included": false, "bare_ionisation_energy_eV": 5.98, "bare_electron_affinity_eV": 2.54}, "film": {"formula": "Mg4Ta2O9", "space_group": "P-3c1", "lattice_lengths_A": [5.135, 5.135, 13.96], "face": "(0001)", "cells_in_the_ending": 1, "outer_planes_before_relaxing": "Mg, O₃ at 1.0 Å, Ta at 1.8 Å, Mg at 2.4 Å", "on_the_relaxed_bare_face": "each element's outermost atom lies at a depth of 0.0 Å for Mg, 0.4 Å for O and 1.3 Å for Ta", "note": "The lattice lengths are the unstrained crystal's, and the bare levels the strained film's.", "hse06_gap_eV": 5.89, "r2scan_rvv10_gap_without_spin_orbit_coupling_eV": 4.82, "spin_orbit_coupling_included": true, "bare_ionisation_energy_eV": 5.82, "bare_electron_affinity_eV": -0.07}, "fit": "1 cell of Mg₄Ta₂O₉(0001) on 1 of Fe₂O₃(0001), with [11-20] along [1-210], in 21.6 Å² and 95 atoms; the film is strained by −2.8% and −2.8% in the plane and +2.0% along its normal", "values": {"valence_offset_eV": -1.32, "conduction_offset_eV": 1.12, "work_of_separation_J_per_m2": 3.12, "shortest_distance_across_A": 2.08, "interface_dipole_eV": -1.48, "alignment": "straddling (type I), with the lower conduction edge in Fe₂O₃ and the higher valence edge in Fe₂O₃"}, "standard_errors": {}, "definitions": {"valence_offset_eV": "The film's valence edge less the substrate's.", "conduction_offset_eV": "The film's conduction edge less the substrate's.", "work_of_separation_J_per_m2": "The energy to part the interface into two relaxed slabs, with the film still strained.", "shortest_distance_across_A": "The shortest distance between an atom of the substrate and one of the film.", "interface_dipole_eV": "How far joining raises the film's levels against the substrate's, from where a common vacuum level puts them."}, "search": ["the learned potential PET-MAD, with D3's dispersion, relaxed 32 placings, and has a work of separation of 2.96 J/m² for this one", "Fe₂O₃ ends, before relaxing and in one cell of its face, in Fe, O₃ at 0.8 Å, Fe at 1.7 Å, Fe at 2.3 Å", "Mg₄Ta₂O₉ ends, before relaxing and in one cell of its face, in Mg, O₃ at 1.0 Å, Ta at 1.8 Å, Mg at 2.4 Å", "the potential has no spin, and was given Ga in place of Fe"], "other_endings": [], "bonding": "shortest distance across 2.08 Å (Mg–O, the film's atom first); contacts within 1.17 times their covalent radii and 0.7 Å of both atoms' shortest: Mg–O 13.9 per nm² at 2.08 Å, O–Fe 13.9 per nm² at 2.19 Å", "magnetism": ["bulk Fe₂O₃ is antiferromagnetic, with 3.9 µB on Fe, which came lowest from 10 collinear starts in VASP's r²SCAN before it was relaxed, by 102 meV for each magnetic atom; longer and non-collinear orders weren't tried, and the real crystal's may differ", "in our DFT code's spheres, which differ from VASP's, its magnetic atoms nearest the interface have 3.7 µB on Fe, against 3.3 µB on Fe at the bare face; inside the slab they have 3.7 µB on Fe", "Fe₂O₃'s cells are counted as magnetic ones, and its slab's moments needn't cancel", "with spins started as in the bulk, the joined cell has 0.0 µB, and its parts 0.0"], "moments_of_the_structures_atoms_bohr_magnetons": [3.33, -0.02, -0.02, -0.02, -3.63, -3.76, 0.03, 0.03, 0.03, 3.68, 3.69, 0.0, 0.0, 0.0, -3.69, -3.68, -0.0, -0.0, -0.0, 3.69, 3.69, 0.0, 0.0, -0.0, -3.69, -3.69, 0.0, 0.0, 0.0, 3.69, 3.69, 0.0, 0.0, 0.0, -3.69, -3.69, -0.0, -0.0, -0.0, 3.68, 3.68, -0.0, -0.0, -0.0, -3.69, -3.72, -0.04, -0.04, -0.04, 3.66, 0.0, 0.0, 0.0, 0.0, -0.0, -0.0, 0.0, 0.0, 0.0, -0.0, -0.0, 0.0, 0.0, 0.0, -0.0, 0.0, 0.0, 0.0, 0.0, -0.0, -0.0, 0.0, 0.0, 0.0, -0.0, 0.0, 0.0, 0.0, 0.0, 0.0, 0.0, 0.0, 0.0, 0.0, 0.0, 0.0, 0.0, 0.0, 0.0, -0.0, 0.01, 0.04, 0.04, 0.04, -0.0], "structure": {"cell_A": [[4.993, 0.0, 0.0], [-2.496, 4.324, 0.0], [0.0, 0.0, 56.0]], "symbols": "Fe O O O Fe Fe O O O Fe Fe O O O Fe Fe O O O Fe Fe O O O Fe Fe O O O Fe Fe O O O Fe Fe O O O Fe Fe O O O Fe Fe O O O Fe Mg O O O Ta Mg O O O Mg Ta O O O Mg Mg O O O Ta Mg O O O Mg Ta O O O Mg Mg O O O Ta Mg O O O Mg Ta O O O Mg", "substrate_atoms": 50, "positions_from_the_learned_potential_A": [[0.0, 0.0, 6.89], [3.33, 2.76, 7.01], [0.94, 1.5, 7.01], [3.22, 0.06, 7.01], [0.0, 2.88, 7.9], [2.5, 1.44, 8.26], [-0.77, 1.54, 9.25], [1.54, 2.88, 9.25], [-0.77, 4.22, 9.25], [2.5, 4.32, 10.12], [-0.0, 2.88, 10.66], [0.77, 1.33, 11.49], [3.46, 0.0, 11.49], [-1.73, 3.0, 11.49], [2.5, 1.44, 12.33], [0.0, 0.0, 12.94], [1.73, 0.11, 13.78], [4.03, 1.44, 13.78], [1.73, 2.77, 13.78], [-0.0, 2.88, 14.61], [2.5, 1.44, 15.23], [0.77, 4.21, 16.06], [-1.53, 2.88, 16.06], [0.77, 1.55, 16.06], [2.5, 4.32, 16.9], [0.0, 2.88, 17.51], [1.73, 3.0, 18.34], [1.53, 0.0, 18.34], [-0.77, 1.33, 18.34], [2.5, 1.44, 19.18], [0.0, 0.0, 19.79], [3.26, 2.77, 20.63], [0.96, 1.44, 20.63], [3.26, 0.11, 20.63], [-0.0, 2.88, 21.46], [2.5, 1.44, 22.07], [-0.77, 1.55, 22.91], [1.53, 2.88, 22.91], [-0.77, 4.21, 22.91], [4.99, 0.0, 23.72], [-0.0, 2.88, 24.31], [0.76, 1.32, 25.14], [3.47, 0.0, 25.14], [3.26, 3.01, 25.14], [2.5, 1.44, 25.96], [0.0, 0.0, 26.53], [1.72, 0.11, 27.37], [4.04, 1.44, 27.37], [1.73, 2.79, 27.38], [0.0, 2.88, 28.11], [0.0, 2.89, 49.11], [0.94, 1.37, 48.62], [3.35, 0.15, 48.62], [3.2, 2.85, 48.63], [0.0, 0.01, 47.74], [2.5, 1.45, 47.23], [1.76, 3.05, 46.26], [-0.74, 1.29, 46.25], [1.48, 0.01, 46.26], [0.0, 2.89, 45.36], [0.0, 0.01, 44.76], [-1.56, 2.93, 43.9], [0.82, 4.23, 43.9], [0.75, 1.52, 43.9], [2.5, 1.45, 42.9], [0.01, 2.89, 42.5], [4.06, 1.41, 41.5], [1.69, 0.12, 41.5], [1.75, 2.82, 41.49], [0.0, 0.01, 40.64], [2.5, 1.45, 40.02], [0.74, 1.27, 39.14], [-1.77, 3.06, 39.14], [3.54, 0.02, 39.14], [0.01, 2.89, 38.26], [0.0, 0.01, 37.63], [1.56, 2.94, 36.78], [-0.81, 4.21, 36.78], [-0.73, 1.53, 36.78], [2.5, 1.45, 35.79], [0.01, 2.89, 35.37], [0.95, 1.4, 34.38], [3.32, 0.13, 34.38], [3.24, 2.82, 34.38], [0.01, 0.01, 33.52], [2.5, 1.45, 32.9], [1.77, 3.06, 32.03], [-0.73, 1.27, 32.03], [1.47, 0.01, 32.03], [0.0, 2.89, 31.15], [0.0, 0.01, 30.51], [-1.52, 2.94, 29.69], [0.81, 4.18, 29.69], [0.72, 1.55, 29.69], [2.5, 1.45, 28.73]], "relaxed_positions_A": [[0.0, 0.0, 6.89], [3.33, 2.76, 7.01], [0.94, 1.5, 7.01], [3.22, 0.06, 7.01], [0.0, 2.88, 7.9], [2.5, 1.44, 8.26], [-0.77, 1.54, 9.25], [1.54, 2.88, 9.25], [-0.77, 4.22, 9.25], [2.5, 4.32, 10.12], [-0.0, 2.88, 10.66], [0.77, 1.33, 11.49], [3.46, 0.0, 11.49], [-1.73, 3.0, 11.49], [2.5, 1.44, 12.33], [0.0, 0.0, 12.94], [1.73, 0.11, 13.78], [4.03, 1.44, 13.78], [1.73, 2.77, 13.78], [0.0, 2.88, 14.61], [2.5, 1.44, 15.23], [0.77, 4.21, 16.06], [-1.53, 2.88, 16.06], [0.77, 1.55, 16.06], [2.5, 4.32, 16.9], [0.0, 2.88, 17.51], [1.73, 3.0, 18.34], [1.53, 0.0, 18.34], [-0.77, 1.33, 18.34], [2.5, 1.44, 19.18], [0.0, 0.0, 19.79], [3.26, 2.77, 20.63], [0.96, 1.44, 20.63], [3.26, 0.11, 20.63], [0.0, 2.88, 21.46], [2.5, 1.44, 22.07], [-0.77, 1.55, 22.91], [1.53, 2.88, 22.91], [-0.77, 4.21, 22.91], [4.99, 0.0, 23.73], [0.0, 2.88, 24.35], [0.77, 1.33, 25.17], [3.46, 0.01, 25.17], [3.26, 2.99, 25.17], [2.5, 1.44, 26.01], [0.0, 0.0, 26.6], [1.73, 0.09, 27.44], [4.05, 1.46, 27.44], [1.71, 2.79, 27.44], [0.0, 2.89, 28.23], [0.0, 2.89, 49.21], [0.94, 1.36, 48.72], [3.35, 0.14, 48.72], [3.2, 2.84, 48.72], [-0.0, 0.01, 47.84], [2.5, 1.45, 47.33], [1.76, 3.05, 46.35], [-0.74, 1.28, 46.35], [1.48, 0.01, 46.35], [0.0, 2.89, 45.46], [0.0, 0.01, 44.86], [-1.56, 2.93, 44.0], [0.82, 4.22, 44.0], [0.75, 1.52, 44.0], [2.5, 1.45, 43.0], [0.0, 2.89, 42.6], [4.06, 1.41, 41.6], [1.68, 0.11, 41.59], [1.75, 2.82, 41.59], [0.0, 0.01, 40.74], [2.5, 1.45, 40.12], [0.74, 1.27, 39.23], [-1.77, 3.06, 39.23], [3.53, 0.02, 39.23], [0.0, 2.89, 38.36], [0.0, 0.01, 37.73], [1.55, 2.94, 36.88], [-0.82, 4.21, 36.88], [-0.73, 1.52, 36.87], [2.5, 1.45, 35.88], [0.0, 2.89, 35.47], [0.95, 1.4, 34.48], [3.32, 0.13, 34.48], [3.23, 2.82, 34.48], [0.0, 0.01, 33.63], [2.5, 1.45, 32.99], [1.77, 3.06, 32.12], [-0.73, 1.28, 32.12], [1.47, 0.01, 32.12], [0.0, 2.89, 31.24], [0.0, 0.01, 30.62], [-1.54, 2.93, 29.78], [0.81, 4.2, 29.78], [0.73, 1.53, 29.78], [2.5, 1.45, 28.82]], "largest_force_eV_per_A": 0.048}, "run_times": ["structure search with the learned potential PET-MAD and D3 (95 atoms): 204 s on 16 vCPUs (AMD EPYC).", "r²SCAN+rVV10 potentials and edges of a bulk crystal in our DFT code, 2 runs (10 to 30 atoms): 8 s each on 16 vCPUs (AMD EPYC).", "HSE06 band edges of a bulk crystal in our DFT code (10 atoms): 16 s on 16 vCPUs (AMD EPYC).", "HSE06 band edges of a bulk crystal in our DFT code (30 atoms): 26 s on 60 vCPUs (AMD EPYC).", "r²SCAN+rVV10 relaxation of a slab in our DFT code, 3 runs (45 to 95 atoms): 96 to 707 s each on 16 vCPUs (Intel Xeon).", "r²SCAN+rVV10 single point of a slab in our DFT code, 3 runs (45 to 95 atoms): 28 to 318 s each on 16 vCPUs (AMD EPYC, Intel Xeon)."]}